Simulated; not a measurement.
{"formula": "TaNb3(PO4)6", "space_group": "R3", "property": "infrared spectrum", "method": {"name": "PBEsol+U (U = 3.5 eV on Nb), from the harmonic vibrations at Γ and the Born charges", "program": "dft", "known_error": "In our tests of r²SCAN on 200 measured infrared and Raman lines of 41 crystals, half of the frequencies were within 1.6% and nine in ten within 7%, soft ones worst, but no intensity was compared with a measurement; none of those tests was on a magnet or was in PBEsol+U."}, "notes": ["By symmetry, the optical modes are 33A + 33E, seen in both Raman and infrared spectra.", "Only a few kinds of bond are examined in naming a mode's motion, so it may also stretch others.", "The lines are at their harmonic, transverse frequencies, and a negative one is imaginary. Stability away from Γ wasn't calculated. Intensities are areas, averaged over directions and for a mole of the formula as it's written. A relative one has the largest as 100. Brackets give the direction of the field that is absorbed. Only the main shares of the kinetic energy are given.", "The values leave out spin–orbit coupling.", "The remaining notes are on the crystal's structure and ground state.", "r²SCAN can choose the wrong magnetic order, or give one to a crystal that really has none."], "caution": "Some of these results are doubtful; see the notes after them.", "values": {"infrared_active_lines": 66, "strongest_line_cm-1": null, "as_calculated_for_the_unstable_structure": {"strongest_line_cm-1": 979, "its_intensity_km_per_mol": 10798, "total_intensity_km_per_mol": 53960, "highest_polar_longitudinal_frequency_cm-1": 1227, "lines": [{"frequency_cm-1": -94, "symmetry": "E (⊥ c)", "relative_intensity": 12, "raman_active": true, "kinetic_energy": "O 89%", "motion": "turns PO₄ groups"}, {"frequency_cm-1": -93, "symmetry": "E (⊥ c)", "relative_intensity": 2, "raman_active": true, "kinetic_energy": "O 91%", "motion": "turns PO₄ groups"}, {"frequency_cm-1": 68, "symmetry": "E (⊥ c)", "relative_intensity": 0, "raman_active": true, "kinetic_energy": "O 81%", "motion": "turns PO₄ groups"}, {"frequency_cm-1": 71, "symmetry": "A (∥ c)", "relative_intensity": 0, "raman_active": true, "kinetic_energy": "O 97%", "motion": "turns PO₄ groups"}, {"frequency_cm-1": 109, "symmetry": "A (∥ c)", "relative_intensity": 0, "raman_active": true, "kinetic_energy": "O 39%, Nb 28%, Ta 27%"}, {"frequency_cm-1": 133, "symmetry": "E (⊥ c)", "relative_intensity": 0, "raman_active": true, "kinetic_energy": "O 76%", "motion": "shifts PO₄ groups"}, {"frequency_cm-1": 135, "symmetry": "A (∥ c)", "relative_intensity": 0, "raman_active": true, "kinetic_energy": "O 52%, Nb 23%"}, {"frequency_cm-1": 136, "symmetry": "E (⊥ c)", "relative_intensity": 0, "raman_active": true, "kinetic_energy": "O 62%, P 24%", "motion": "shifts PO₄ groups"}, {"frequency_cm-1": 141, "symmetry": "A (∥ c)", "relative_intensity": 0, "raman_active": true, "kinetic_energy": "O 71%, P 16%"}, {"frequency_cm-1": 149, "symmetry": "A (∥ c)", "relative_intensity": 0, "raman_active": true, "kinetic_energy": "O 60%, P 21%, Nb 18%"}, {"frequency_cm-1": 151, "symmetry": "E (⊥ c)", "relative_intensity": 0, "raman_active": true, "kinetic_energy": "O 46%, Nb 22%, P 17%"}, {"frequency_cm-1": 162, "symmetry": "A (∥ c)", "relative_intensity": 0, "raman_active": true, "kinetic_energy": "O 87%", "motion": "turns PO₄ groups"}, {"frequency_cm-1": 164, "symmetry": "E (⊥ c)", "relative_intensity": 4, "raman_active": true, "kinetic_energy": "O 47%, Nb 24%, Ta 21%"}, {"frequency_cm-1": 172, "symmetry": "A (∥ c)", "relative_intensity": 0, "raman_active": true, "kinetic_energy": "O 81%", "motion": "turns PO₄ groups"}, {"frequency_cm-1": 182, "symmetry": "E (⊥ c)", "relative_intensity": 2, "raman_active": true, "kinetic_energy": "O 62%, Nb 27%"}, {"frequency_cm-1": 201, "symmetry": "A (∥ c)", "relative_intensity": 0, "raman_active": true, "kinetic_energy": "O 76%"}, {"frequency_cm-1": 211, "symmetry": "E (⊥ c)", "relative_intensity": 0, "raman_active": true, "kinetic_energy": "O 88%", "motion": "turns PO₄ groups"}, {"frequency_cm-1": 214, "symmetry": "E (⊥ c)", "relative_intensity": 0, "raman_active": true, "kinetic_energy": "O 81%", "motion": "turns PO₄ groups"}, {"frequency_cm-1": 231, "symmetry": "A (∥ c)", "relative_intensity": 0, "raman_active": true, "kinetic_energy": "O 64%, Ta 21%"}, {"frequency_cm-1": 244, "symmetry": "A (∥ c)", "relative_intensity": 7, "raman_active": true, "kinetic_energy": "O 72%, Nb 26%"}, {"frequency_cm-1": 253, "symmetry": "A (∥ c)", "relative_intensity": 1, "raman_active": true, "kinetic_energy": "O 56%, Nb 37%"}, {"frequency_cm-1": 258, "symmetry": "E (⊥ c)", "relative_intensity": 10, "raman_active": true, "kinetic_energy": "O 86%"}, {"frequency_cm-1": 267, "symmetry": "E (⊥ c)", "relative_intensity": 3, "raman_active": true, "kinetic_energy": "O 67%"}, {"frequency_cm-1": 284, "symmetry": "E (⊥ c)", "relative_intensity": 1, "raman_active": true, "kinetic_energy": "O 53%, Nb 41%"}, {"frequency_cm-1": 292, "symmetry": "A (∥ c)", "relative_intensity": 0, "raman_active": true, "kinetic_energy": "O 78%"}, {"frequency_cm-1": 302, "symmetry": "A (∥ c)", "relative_intensity": 0, "raman_active": true, "kinetic_energy": "O 69%, Nb 21%"}, {"frequency_cm-1": 309, "symmetry": "E (⊥ c)", "relative_intensity": 34, "raman_active": true, "kinetic_energy": "O 76%, Nb 19%"}, {"frequency_cm-1": 314, "symmetry": "A (∥ c)", "relative_intensity": 27, "raman_active": true, "kinetic_energy": "O 81%, Nb 16%"}, {"frequency_cm-1": 332, "symmetry": "E (⊥ c)", "relative_intensity": 0, "raman_active": true, "kinetic_energy": "O 80%"}, {"frequency_cm-1": 350, "symmetry": "E (⊥ c)", "relative_intensity": 21, "raman_active": true, "kinetic_energy": "O 92%", "motion": "bends PO₄ groups"}, {"frequency_cm-1": 361, "symmetry": "A (∥ c)", "relative_intensity": 0, "raman_active": true, "kinetic_energy": "O 87%", "motion": "shifts PO₄ groups"}, {"frequency_cm-1": 391, "symmetry": "E (⊥ c)", "relative_intensity": 2, "raman_active": true, "kinetic_energy": "O 95%", "motion": "bends PO₄ groups"}, {"frequency_cm-1": 396, "symmetry": "A (∥ c)", "relative_intensity": 0, "raman_active": true, "kinetic_energy": "O 96%", "motion": "bends PO₄ groups"}, {"frequency_cm-1": 396, "symmetry": "E (⊥ c)", "relative_intensity": 0, "raman_active": true, "kinetic_energy": "O 91%", "motion": "bends PO₄ groups"}, {"frequency_cm-1": 416, "symmetry": "E (⊥ c)", "relative_intensity": 0, "raman_active": true, "kinetic_energy": "O 92%", "motion": "bends PO₄ groups"}, {"frequency_cm-1": 419, "symmetry": "A (∥ c)", "relative_intensity": 0, "raman_active": true, "kinetic_energy": "O 94%", "motion": "bends PO₄ groups"}, {"frequency_cm-1": 420, "symmetry": "A (∥ c)", "relative_intensity": 0, "raman_active": true, "kinetic_energy": "O 91%", "motion": "bends PO₄ groups"}, {"frequency_cm-1": 425, "symmetry": "A (∥ c)", "relative_intensity": 0, "raman_active": true, "kinetic_energy": "O 91%", "motion": "bends PO₄ groups"}, {"frequency_cm-1": 528, "symmetry": "E (⊥ c)", "relative_intensity": 0, "raman_active": true, "kinetic_energy": "O 49%, P 49%", "motion": "bends PO₄ groups"}, {"frequency_cm-1": 533, "symmetry": "E (⊥ c)", "relative_intensity": 0, "raman_active": true, "kinetic_energy": "O 56%, P 44%", "motion": "bends PO₄ groups"}, {"frequency_cm-1": 540, "symmetry": "A (∥ c)", "relative_intensity": 0, "raman_active": true, "kinetic_energy": "O 47%, P 44%", "motion": "bends PO₄ groups"}, {"frequency_cm-1": 548, "symmetry": "A (∥ c)", "relative_intensity": 0, "raman_active": true, "kinetic_energy": "O 52%, P 47%", "motion": "bends PO₄ groups"}, {"frequency_cm-1": 555, "symmetry": "E (⊥ c)", "relative_intensity": 0, "raman_active": true, "kinetic_energy": "O 54%, P 38%", "motion": "bends PO₄ groups"}, {"frequency_cm-1": 560, "symmetry": "A (∥ c)", "relative_intensity": 0, "raman_active": true, "kinetic_energy": "O 56%, P 43%", "motion": "bends PO₄ groups"}, {"frequency_cm-1": 572, "symmetry": "A (∥ c)", "relative_intensity": 0, "raman_active": true, "kinetic_energy": "O 58%, P 33%", "motion": "bends PO₄ groups"}, {"frequency_cm-1": 572, "symmetry": "E (⊥ c)", "relative_intensity": 0, "raman_active": true, "kinetic_energy": "O 56%, P 33%", "motion": "bends PO₄ groups"}, {"frequency_cm-1": 592, "symmetry": "E (⊥ c)", "relative_intensity": 0, "raman_active": true, "kinetic_energy": "O 60%, P 37%", "motion": "bends PO₄ groups"}, {"frequency_cm-1": 609, "symmetry": "A (∥ c)", "relative_intensity": 5, "raman_active": true, "kinetic_energy": "O 55%, P 45%", "motion": "bends PO₄ groups"}, {"frequency_cm-1": 633, "symmetry": "E (⊥ c)", "relative_intensity": 0, "raman_active": true, "kinetic_energy": "O 61%, P 32%", "motion": "bends PO₄ groups"}, {"frequency_cm-1": 640, "symmetry": "A (∥ c)", "relative_intensity": 0, "raman_active": true, "kinetic_energy": "O 62%, P 30%", "motion": "bends PO₄ groups"}, {"frequency_cm-1": 909, "symmetry": "E (⊥ c)", "relative_intensity": 58, "raman_active": true, "kinetic_energy": "O 62%, P 38%", "motion": "stretches P–O antisymmetrically"}, {"frequency_cm-1": 922, "symmetry": "E (⊥ c)", "relative_intensity": 15, "raman_active": true, "kinetic_energy": "O 62%, P 38%", "motion": "stretches P–O antisymmetrically"}, {"frequency_cm-1": 930, "symmetry": "E (⊥ c)", "relative_intensity": 68, "raman_active": true, "kinetic_energy": "O 65%, P 35%", "motion": "stretches P–O antisymmetrically"}, {"frequency_cm-1": 930, "symmetry": "A (∥ c)", "relative_intensity": 0, "raman_active": true, "kinetic_energy": "O 65%, P 35%", "motion": "stretches P–O antisymmetrically"}, {"frequency_cm-1": 939, "symmetry": "E (⊥ c)", "relative_intensity": 13, "raman_active": true, "kinetic_energy": "O 68%, P 32%", "motion": "stretches P–O antisymmetrically"}, {"frequency_cm-1": 979, "symmetry": "A (∥ c)", "relative_intensity": 100, "raman_active": true, "kinetic_energy": "O 64%, P 36%", "motion": "stretches P–O antisymmetrically"}, {"frequency_cm-1": 1015, "symmetry": "E (⊥ c)", "relative_intensity": 0, "raman_active": true, "kinetic_energy": "O 62%, P 37%", "motion": "stretches P–O antisymmetrically"}, {"frequency_cm-1": 1032, "symmetry": "E (⊥ c)", "relative_intensity": 95, "raman_active": true, "kinetic_energy": "O 62%, P 38%", "motion": "stretches P–O antisymmetrically"}, {"frequency_cm-1": 1048, "symmetry": "A (∥ c)", "relative_intensity": 0, "raman_active": true, "kinetic_energy": "O 60%, P 40%", "motion": "stretches P–O antisymmetrically"}, {"frequency_cm-1": 1057, "symmetry": "E (⊥ c)", "relative_intensity": 7, "raman_active": true, "kinetic_energy": "O 96%", "motion": "stretches P–O symmetrically"}, {"frequency_cm-1": 1058, "symmetry": "A (∥ c)", "relative_intensity": 2, "raman_active": true, "kinetic_energy": "O 96%", "motion": "stretches P–O symmetrically"}, {"frequency_cm-1": 1060, "symmetry": "E (⊥ c)", "relative_intensity": 3, "raman_active": true, "kinetic_energy": "O 96%", "motion": "stretches P–O symmetrically"}, {"frequency_cm-1": 1092, "symmetry": "A (∥ c)", "relative_intensity": 0, "raman_active": true, "kinetic_energy": "O 98%", "motion": "stretches P–O symmetrically"}, {"frequency_cm-1": 1181, "symmetry": "A (∥ c)", "relative_intensity": 2, "raman_active": true, "kinetic_energy": "O 72%, P 28%", "motion": "stretches P–O antisymmetrically"}, {"frequency_cm-1": 1206, "symmetry": "A (∥ c)", "relative_intensity": 0, "raman_active": true, "kinetic_energy": "O 69%, P 31%", "motion": "stretches P–O antisymmetrically"}, {"frequency_cm-1": 1223, "symmetry": "A (∥ c)", "relative_intensity": 0, "raman_active": true, "kinetic_energy": "O 66%, P 34%", "motion": "stretches P–O antisymmetrically"}]}}, "structure": {"cell": {"a": 8.785, "c": 21.978}, "sites": [["Ta", "3a", 0, 0, -0.0007], ["Nb", "3a", 0, 0, 0.2169], ["Nb", "3a", 0, 0, 0.4982], ["Nb", "3a", 0, 0, 0.7158], ["P", "9b", -0.0011, 0.2838, 0.1084], ["P", "9b", 0.0038, 0.7177, 0.6067], ["O", "9b", 0.0235, 0.1972, 0.7659], ["O", "9b", 0.0184, 0.19, 0.0522], ["O", "9b", 0.0311, 0.8264, 0.2675], ["O", "9b", 0.0364, 0.8306, 0.5503], ["O", "9b", 0.1573, 0.6821, 0.3299], ["O", "9b", 0.1645, 0.6931, 0.6159], ["O", "9b", 0.1651, 0.4626, 0.1135], ["O", "9b", 0.16, 0.4612, 0.8318]], "relaxed_in": "r²SCAN", "starting_structure": "a guess, made by putting other elements into another crystal's structure, and relaxing or resizing it with learned potentials"}, "ground_state": {"method": "r²SCAN", "program": "dft", "energy_above_hull_meV_per_atom": 0, "magnetic_order": "ferromagnetic"}, "notes_on_the_results": {"notes": ["For one entry of the Born tensor of the site P2, PBEsol+U, on its own structure, gives 4.27 e and HSE06 gives 2.17 e. So large a difference is rare in our runs, and either calculation's Born charges may be far off, as may any figure that rests on them.", "In r²SCAN the gap is under 0.3 eV, so the crystal was relaxed again in PBEsol+U, with a U of 3.5 eV on Nb. These results are for that crystal, and the structure that is given is the one from which it began. The new cell is 0.8% larger, and its gap on the k-mesh is 1.31 eV.", "The second strongest line, at 1032 cm⁻¹, is 95% as strong as the strongest, so a small error could make them change places. No line or strength counts as a value, since the structure is unstable.", "The Born charges, as means over directions and each element's atoms, are 7.04 for Ta, 6.25 for Nb, 4.81 for P and −2.28 for O. A line's dipole needn't follow from the mean Born charges, since their principal values run from 3.58 to 5.60 for P and from −5.26 to −0.89 for O.", "An imaginary frequency means that in PBEsol+U the crystal would distort along that vibration.", "The remaining notes are on the crystal's structure and ground state.", "Without a U, the gap in r²SCAN of a compound with moments on an open d shell can be several times too narrow."]}, "run_times": {"this_property": ["PBEsol+U single point, 2 runs (34 atoms, 3×3×3 k-mesh, spin-polarised): 41 to 59 s each on 4 vCPUs (Intel Xeon).", "PBEsol+U single point (34 atoms, 98 k-points, spin-polarised): 24 s on 16 vCPUs (Intel Xeon).", "PBEsol+U search for the lowest filling of the orbitals (34 atoms, 9 k-points, spin-polarised, light settings): 6.1 min on 4 vCPUs (Intel Xeon).", "PBEsol+U relaxation (34 atoms, 50 k-points, spin-polarised, 12 steps): 32 s on 16 vCPUs (AMD EPYC).", "PBEsol+U single point with band energies, 3 runs (34 atoms, 98 k-points, spin-polarised): from 66 s (bands at 33 k-points) to 78 s (bands at 30 k-points) on 16 vCPUs (Intel Xeon), summing to 3.6 min.", "PBEsol+U DFPT Γ-point phonons, permittivity and Born charges with their ground state (34 atoms, 4×4×4 k-mesh, 4×4×4 k-mesh for the field's response in a reduced basis, spin-polarised): 2.2 h on 32 vCPUs (Intel Xeon).", "Together these used 74 vCPU-hours."]}}